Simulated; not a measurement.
{"series": "Selective deposition: HfCp(NMe₂)₃ [(cyclopentadienyl)tris(dimethylamido)hafnium] on a layer of Si(nPr)(OMe)₃ [trimethoxy(propyl)silane] on each surface", "what_changes": "the surface", "about": "These values are gathered from the members' own records, and the series may have further members that aren't given here. A pair of members is compared in the methods that have both. The methods disagree on it if two put it in opposite orders, each by more than any stated margin, and it's otherwise too close to tell if one is within that margin. Signs are counted likewise. A percentage is null where the mean size is within the margin. Agreement between methods doesn't show that they're right.", "quantities": [{"quantity": "the whole precursor's adsorption energy on the full layer, in eV", "methods_and_checks": ["Plane-wave PAW DFT on slabs in the DFT code. Learned potentials proposed the structures, r²SCAN+rVV10 converged them, and any other method is a single point on those. Energies have no zero-point terms. Each member has the fastest of its searched reactions, by transition-state theory at 250 °C and 10 Pa, so the sort can change along the series. A product can fall back until its by-product leaves, or until a further step uses it up, which is assumed to take a second. An H atom that splits off an arriving molecule on a metal is assumed not to return. The layer is one packing in a small periodic cell, on an ideal slab, and a missing molecule repeats in every cell. A real layer has a range of gaps, and boundaries and dirt, and can spread aside to make room. A co-reactant can also change it, as by hydrolysing a silane's remaining ligands. So these numbers don't say whether a real film grows. No barrier in a layer has been checked against a measurement. Forty cases on layers were searched again, from another seed and with twice the effort. In r²SCAN+rVV10, 76 bound states moved by 0.06 eV on average (5% of the binding), and three were lower by 0.2 to 0.9 eV. 126 reactions' tops moved by 0.15 eV (13% of their mean distance from the gas's level): 12 were lower by 0.2 to 1.3 eV, and 14 higher by 0.2 to 1.0. So the fastest rate at 250 °C moved over a hundredfold on 17 of 75 faces. Both searches share their potentials and their rules for sites, and can miss the same path. These are calculated steps on ideal slabs, and no forecast of whether or where a film grows, even where the methods agree. A rule that we built on such steps called 22 of 50 published cases of selective deposition rightly (44%), where always saying “no selectivity” gets 25."], "members": [{"member": "amorphous HfO₂ with 6.7 OH per nm²", "r²SCAN+rVV10": -0.72, "rev-vdW-DF2": -0.61, "optB88-vdW": -0.93, "HSE06-D3(BJ)": -0.73, "ωB97M-V": -0.82}, {"member": "amorphous SiO₂ with 4.1 OH per nm²", "r²SCAN+rVV10": -0.69, "rev-vdW-DF2": -0.64, "optB88-vdW": -0.96, "HSE06-D3(BJ)": -0.72, "ωB97M-V": -0.8}, {"member": "bare Ru(0001)", "r²SCAN+rVV10": -0.79, "rev-vdW-DF2": -0.66, "optB88-vdW": -0.97}, {"member": "bare W(110)", "r²SCAN+rVV10": -0.92, "rev-vdW-DF2": -0.82, "optB88-vdW": -1.16}], "agreement": {"margin": 0.1, "all methods": {"on_each_member's_sign": {"agree": 4, "disagree": 0}, "on_each_pair's_order": {"agree": 3, "disagree": 0, "too_close_to_tell": 3}}, "rev-vdW-DF2 against r²SCAN+rVV10": {"on_each_member's_sign": {"agree": 4, "disagree": 0}, "on_each_pair's_order": {"agree": 3, "disagree": 0, "too_close_to_tell": 3}, "mean_difference": 0.0975, "mean_absolute_difference_as_percent_of_the_mean_size": 12.5, "mean_absolute_difference_in_changes_between_members_as_percent_of_their_mean_size": 32.9}, "optB88-vdW against r²SCAN+rVV10": {"on_each_member's_sign": {"agree": 4, "disagree": 0}, "on_each_pair's_order": {"agree": 3, "disagree": 0, "too_close_to_tell": 3}, "mean_difference": -0.225, "mean_absolute_difference_as_percent_of_the_mean_size": 28.8, "mean_absolute_difference_in_changes_between_members_as_percent_of_their_mean_size": 39.5}, "HSE06-D3(BJ) against r²SCAN+rVV10": {"on_each_member's_sign": {"agree": 2, "disagree": 0}, "on_each_pair's_order": {"agree": 0, "disagree": 0, "too_close_to_tell": 1}, "mean_difference": -0.02, "mean_absolute_difference_as_percent_of_the_mean_size": 2.8, "mean_absolute_difference_in_changes_between_members_as_percent_of_their_mean_size": null}, "ωB97M-V against r²SCAN+rVV10": {"on_each_member's_sign": {"agree": 2, "disagree": 0}, "on_each_pair's_order": {"agree": 0, "disagree": 0, "too_close_to_tell": 1}, "mean_difference": -0.105, "mean_absolute_difference_as_percent_of_the_mean_size": 14.9, "mean_absolute_difference_in_changes_between_members_as_percent_of_their_mean_size": null}}}, {"quantity": "the energy of the fastest reaction's top on the full layer, from the reactants, in eV", "methods_and_checks": ["Plane-wave PAW DFT on slabs in the DFT code. Learned potentials proposed the structures, r²SCAN+rVV10 converged them, and any other method is a single point on those. Energies have no zero-point terms. Each member has the fastest of its searched reactions, by transition-state theory at 250 °C and 10 Pa, so the sort can change along the series. A product can fall back until its by-product leaves, or until a further step uses it up, which is assumed to take a second. An H atom that splits off an arriving molecule on a metal is assumed not to return. The layer is one packing in a small periodic cell, on an ideal slab, and a missing molecule repeats in every cell. A real layer has a range of gaps, and boundaries and dirt, and can spread aside to make room. A co-reactant can also change it, as by hydrolysing a silane's remaining ligands. So these numbers don't say whether a real film grows. No barrier in a layer has been checked against a measurement. Forty cases on layers were searched again, from another seed and with twice the effort. In r²SCAN+rVV10, 76 bound states moved by 0.06 eV on average (5% of the binding), and three were lower by 0.2 to 0.9 eV. 126 reactions' tops moved by 0.15 eV (13% of their mean distance from the gas's level): 12 were lower by 0.2 to 1.3 eV, and 14 higher by 0.2 to 1.0. So the fastest rate at 250 °C moved over a hundredfold on 17 of 75 faces. Both searches share their potentials and their rules for sites, and can miss the same path. These are calculated steps on ideal slabs, and no forecast of whether or where a film grows, even where the methods agree. A rule that we built on such steps called 22 of 50 published cases of selective deposition rightly (44%), where always saying “no selectivity” gets 25."], "members": [{"member": "amorphous HfO₂ with 6.7 OH per nm²", "note": "[C₅H₁₃O₂Si]* + HfCp(NMe₂)₃ → NMe₂* + [C₅H₁₃O₂Si]Hf(C₅H₅)(NMe₂)₂*, where the inhibitor's group is in square brackets. Its top is a constrained structure, and no saddle. Somewhere on its path other bonds changed too, or an inhibitor was pushed up.", "r²SCAN+rVV10": 2.28, "rev-vdW-DF2": 2.71, "optB88-vdW": 2.23, "HSE06-D3(BJ)": 2.54, "ωB97M-V": 1.98}, {"member": "amorphous SiO₂ with 4.1 OH per nm²", "note": "O–H* + HfCp(NMe₂)₃ → O–Hf(C₅H₅)(NMe₂)₂* + HNMe₂. It rises to its products."}, {"member": "bare Ru(0001)", "note": "HfCp(NMe₂)₃ → C₁₁H₂₂HfN₃* + H*, by C–H scission. Somewhere on its path inhibitors have moved across the face, with no barrier calculated for that.", "r²SCAN+rVV10": 0.96, "rev-vdW-DF2": 1.24, "optB88-vdW": 0.92}, {"member": "bare W(110)", "note": "HfCp(NMe₂)₃ → C₁₁H₂₂HfN₃* + H*, by C–H scission. Its product has a HfC₁₁H₂₂N₃ with no bond to the face or the layer. Whether that would stay wasn't calculated. Somewhere on its path inhibitors have moved across the face, with no barrier calculated for that.", "r²SCAN+rVV10": 0.76, "rev-vdW-DF2": 0.98, "optB88-vdW": 0.65}], "agreement": {"margin": 0.1, "all methods": {"on_each_member's_sign": {"agree": 3, "disagree": 0}, "on_each_pair's_order": {"agree": 3, "disagree": 0}}, "rev-vdW-DF2 against r²SCAN+rVV10": {"on_each_member's_sign": {"agree": 3, "disagree": 0}, "on_each_pair's_order": {"agree": 3, "disagree": 0}, "mean_difference": 0.31, "mean_absolute_difference_as_percent_of_the_mean_size": 23.3, "mean_absolute_difference_in_changes_between_members_as_percent_of_their_mean_size": 13.8}, "optB88-vdW against r²SCAN+rVV10": {"on_each_member's_sign": {"agree": 3, "disagree": 0}, "on_each_pair's_order": {"agree": 3, "disagree": 0}, "mean_difference": -0.0667, "mean_absolute_difference_as_percent_of_the_mean_size": 5.0, "mean_absolute_difference_in_changes_between_members_as_percent_of_their_mean_size": 4.6}}}, {"quantity": "the whole precursor's adsorption energy on the layer with one molecule missing, in eV", "methods_and_checks": ["Plane-wave PAW DFT on slabs in the DFT code. Learned potentials proposed the structures, r²SCAN+rVV10 converged them, and any other method is a single point on those. Energies have no zero-point terms. Each member has the fastest of its searched reactions, by transition-state theory at 250 °C and 10 Pa, so the sort can change along the series. A product can fall back until its by-product leaves, or until a further step uses it up, which is assumed to take a second. An H atom that splits off an arriving molecule on a metal is assumed not to return. The layer is one packing in a small periodic cell, on an ideal slab, and a missing molecule repeats in every cell. A real layer has a range of gaps, and boundaries and dirt, and can spread aside to make room. A co-reactant can also change it, as by hydrolysing a silane's remaining ligands. So these numbers don't say whether a real film grows. No barrier in a layer has been checked against a measurement. Forty cases on layers were searched again, from another seed and with twice the effort. In r²SCAN+rVV10, 76 bound states moved by 0.06 eV on average (5% of the binding), and three were lower by 0.2 to 0.9 eV. 126 reactions' tops moved by 0.15 eV (13% of their mean distance from the gas's level): 12 were lower by 0.2 to 1.3 eV, and 14 higher by 0.2 to 1.0. So the fastest rate at 250 °C moved over a hundredfold on 17 of 75 faces. Both searches share their potentials and their rules for sites, and can miss the same path. These are calculated steps on ideal slabs, and no forecast of whether or where a film grows, even where the methods agree. A rule that we built on such steps called 22 of 50 published cases of selective deposition rightly (44%), where always saying “no selectivity” gets 25."], "members": [{"member": "amorphous HfO₂ with 6.7 OH per nm²", "r²SCAN+rVV10": -1.06, "rev-vdW-DF2": -0.92, "optB88-vdW": -1.33, "HSE06-D3(BJ)": -1.13, "ωB97M-V": -1.18}, {"member": "amorphous SiO₂ with 4.1 OH per nm²", "r²SCAN+rVV10": -0.93, "rev-vdW-DF2": -0.85, "optB88-vdW": -1.28, "HSE06-D3(BJ)": -0.96, "ωB97M-V": -1.05}, {"member": "bare Ru(0001)", "r²SCAN+rVV10": -2.0, "rev-vdW-DF2": -1.7, "optB88-vdW": -1.78}, {"member": "bare W(110)", "r²SCAN+rVV10": -2.08, "rev-vdW-DF2": -1.69, "optB88-vdW": -1.79}], "agreement": {"margin": 0.1, "all methods": {"on_each_member's_sign": {"agree": 4, "disagree": 0}, "on_each_pair's_order": {"agree": 4, "disagree": 0, "too_close_to_tell": 2}}, "rev-vdW-DF2 against r²SCAN+rVV10": {"on_each_member's_sign": {"agree": 4, "disagree": 0}, "on_each_pair's_order": {"agree": 4, "disagree": 0, "too_close_to_tell": 2}, "mean_difference": 0.228, "mean_absolute_difference_as_percent_of_the_mean_size": 15.0, "mean_absolute_difference_in_changes_between_members_as_percent_of_their_mean_size": 24.8}, "optB88-vdW against r²SCAN+rVV10": {"on_each_member's_sign": {"agree": 4, "disagree": 0}, "on_each_pair's_order": {"agree": 4, "disagree": 0, "too_close_to_tell": 2}, "mean_difference": -0.0275, "mean_absolute_difference_as_percent_of_the_mean_size": 18.6, "mean_absolute_difference_in_changes_between_members_as_percent_of_their_mean_size": 54.9}, "HSE06-D3(BJ) against r²SCAN+rVV10": {"on_each_member's_sign": {"agree": 2, "disagree": 0}, "on_each_pair's_order": {"agree": 1, "disagree": 0}, "mean_difference": -0.05, "mean_absolute_difference_as_percent_of_the_mean_size": 5.0, "mean_absolute_difference_in_changes_between_members_as_percent_of_their_mean_size": 30.8}, "ωB97M-V against r²SCAN+rVV10": {"on_each_member's_sign": {"agree": 2, "disagree": 0}, "on_each_pair's_order": {"agree": 1, "disagree": 0}, "mean_difference": -0.12, "mean_absolute_difference_as_percent_of_the_mean_size": 12.1, "mean_absolute_difference_in_changes_between_members_as_percent_of_their_mean_size": 0.0}}}, {"quantity": "the energy of the fastest reaction's top on the layer with one molecule missing, from the reactants, in eV", "methods_and_checks": ["Plane-wave PAW DFT on slabs in the DFT code. Learned potentials proposed the structures, r²SCAN+rVV10 converged them, and any other method is a single point on those. Energies have no zero-point terms. Each member has the fastest of its searched reactions, by transition-state theory at 250 °C and 10 Pa, so the sort can change along the series. A product can fall back until its by-product leaves, or until a further step uses it up, which is assumed to take a second. An H atom that splits off an arriving molecule on a metal is assumed not to return. The layer is one packing in a small periodic cell, on an ideal slab, and a missing molecule repeats in every cell. A real layer has a range of gaps, and boundaries and dirt, and can spread aside to make room. A co-reactant can also change it, as by hydrolysing a silane's remaining ligands. So these numbers don't say whether a real film grows. No barrier in a layer has been checked against a measurement. Forty cases on layers were searched again, from another seed and with twice the effort. In r²SCAN+rVV10, 76 bound states moved by 0.06 eV on average (5% of the binding), and three were lower by 0.2 to 0.9 eV. 126 reactions' tops moved by 0.15 eV (13% of their mean distance from the gas's level): 12 were lower by 0.2 to 1.3 eV, and 14 higher by 0.2 to 1.0. So the fastest rate at 250 °C moved over a hundredfold on 17 of 75 faces. Both searches share their potentials and their rules for sites, and can miss the same path. These are calculated steps on ideal slabs, and no forecast of whether or where a film grows, even where the methods agree. A rule that we built on such steps called 22 of 50 published cases of selective deposition rightly (44%), where always saying “no selectivity” gets 25."], "members": [{"member": "amorphous HfO₂ with 6.7 OH per nm²", "note": "O–H* + HfCp(NMe₂)₃ → O–Hf(C₅H₅)(NMe₂)₂* + HNMe₂. Somewhere on its path other bonds changed too, or an inhibitor was pushed up.", "r²SCAN+rVV10": 0.49, "rev-vdW-DF2": 0.68, "optB88-vdW": 0.18, "HSE06-D3(BJ)": 0.49, "ωB97M-V": 0.34}, {"member": "amorphous SiO₂ with 4.1 OH per nm²", "note": "O–H* + HfCp(NMe₂)₃ → O–Hf(C₅H₅)(NMe₂)₂* + HNMe₂. Its top is a constrained structure, and no saddle.", "r²SCAN+rVV10": 0.04, "rev-vdW-DF2": 0.38, "optB88-vdW": -0.17, "HSE06-D3(BJ)": 0.22, "ωB97M-V": -0.17}, {"member": "bare Ru(0001)", "note": "HfCp(NMe₂)₃ → C₁₁H₂₂HfN₃* + H*, by C–H scission.", "r²SCAN+rVV10": -1.36, "rev-vdW-DF2": -1.02, "optB88-vdW": -1.19}, {"member": "bare W(110)", "note": "HfCp(NMe₂)₃ → C₁₁H₂₂HfN₃* + H*, by C–H scission.", "r²SCAN+rVV10": -1.22, "rev-vdW-DF2": -0.9, "optB88-vdW": -0.95}], "agreement": {"margin": 0.1, "all methods": {"on_each_member's_sign": {"agree": 3, "disagree": 1}, "on_each_pair's_order": {"agree": 6, "disagree": 0}}, "rev-vdW-DF2 against r²SCAN+rVV10": {"on_each_member's_sign": {"agree": 3, "disagree": 0, "too_close_to_tell": 1}, "on_each_pair's_order": {"agree": 6, "disagree": 0}, "mean_difference": 0.298, "mean_absolute_difference_as_percent_of_the_mean_size": 38.3, "mean_absolute_difference_in_changes_between_members_as_percent_of_their_mean_size": 6.9}, "optB88-vdW against r²SCAN+rVV10": {"on_each_member's_sign": {"agree": 3, "disagree": 0, "too_close_to_tell": 1}, "on_each_pair's_order": {"agree": 6, "disagree": 0}, "mean_difference": -0.02, "mean_absolute_difference_as_percent_of_the_mean_size": 30.9, "mean_absolute_difference_in_changes_between_members_as_percent_of_their_mean_size": 31.1}, "HSE06-D3(BJ) against r²SCAN+rVV10": {"on_each_member's_sign": {"agree": 1, "disagree": 0, "too_close_to_tell": 1}, "on_each_pair's_order": {"agree": 1, "disagree": 0}, "mean_difference": 0.09, "mean_absolute_difference_as_percent_of_the_mean_size": 34.0, "mean_absolute_difference_in_changes_between_members_as_percent_of_their_mean_size": 40.0}, "ωB97M-V against r²SCAN+rVV10": {"on_each_member's_sign": {"agree": 1, "disagree": 0, "too_close_to_tell": 1}, "on_each_pair's_order": {"agree": 1, "disagree": 0}, "mean_difference": -0.18, "mean_absolute_difference_as_percent_of_the_mean_size": 67.9, "mean_absolute_difference_in_changes_between_members_as_percent_of_their_mean_size": 13.3}}}]}